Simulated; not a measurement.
{"series": "Reactions of MoO2Br2 in the gas: abstraction at Mo–Br", "what_changes": "the other molecule", "about": "These values are gathered from the members' own records, and the series may have further members that aren't given here. A pair of members is compared in the methods that have both. The methods disagree on it if two put it in opposite orders, each by more than any stated margin, and it's otherwise too close to tell if one is within that margin. Signs are counted likewise. A percentage is null where the mean size is within the margin. Agreement between methods doesn't show that they're right.", "quantities": [{"quantity": "the reaction's enthalpy at 298 K, in kJ/mol", "methods_and_checks": ["Single points in def2-TZVPD in PySCF, on ωB97X-D3(BJ) structures (or in a few cases ωB97X-V's) that the learned potential OrbMol-v2 proposed, with harmonic thermal terms. Each is one reaction of free molecules in the gas, which was listed by rule, and the pair may react faster in another way. Against measurements on small molecules, ωB97M-V missed three of our five marks. Its reaction enthalpies are off by 7 kJ/mol on average (8%) in 27 cases with no transition metal, which passed, and by 20 (24%) in 14 with one, which missed. Its 16 rates of abstraction are off threefold on average, which passed. Its 12 other rates are off twentyfold, and their changes between like cases by 106%, which missed. The worst are its only two of transition metals: Ti(NMe2)4 with NH3 is ten million times too slow, for no known reason, and Fe(CO)4 with H2, which changes spin, 20,000 times too fast. Its 20 activation energies are off by 7 kJ/mol (42%), which missed. In that order CCSD(T), which lacks that Ti case, is off by 6%, 16%, elevenfold, eightfold and 21%. Four more cases have no calculated rate. Nearly all the rates are of silanes and germanes, and none is of Mo, W, Ru, Rh or Ir, nor of an exchange between centres, a silylation, an addition to an oxo or a transfer of O."], "members": [{"member": "MoO2Br2 + CH3 → MoO2Br + CH3Br", "ωB97M-V": 40.0, "PW6B95-D3(BJ)": 52.9, "PBE0-D3(BJ)": 58.6, "r²SCAN-D4": 89.0}, {"member": "MoO2Br2 + GeH3 → MoO2Br + GeH3Br", "ωB97M-V": -12.4, "PW6B95-D3(BJ)": -1.5, "PBE0-D3(BJ)": 3.3, "r²SCAN-D4": 23.6}, {"member": "MoO2Br2 + H → MoO2Br + HBr", "note": "Its own record has doubts.", "ωB97M-V": -28.1, "PW6B95-D3(BJ)": -13.1, "PBE0-D3(BJ)": -5.4, "r²SCAN-D4": 5.9}, {"member": "MoO2Br2 + SiCl3 → MoO2Br + SiBrCl3", "note": "Its own record has doubts.", "ωB97M-V": -53.4, "PW6B95-D3(BJ)": -28.0, "PBE0-D3(BJ)": -23.5, "r²SCAN-D4": -3.2}, {"member": "MoO2Br2 + SiH3 → MoO2Br + SiH3Br", "ωB97M-V": -55.2, "PW6B95-D3(BJ)": -36.3, "PBE0-D3(BJ)": -28.3, "r²SCAN-D4": -8.1}], "agreement": {"margin": 4.0, "all methods": {"on_each_member's_sign": {"agree": 2, "disagree": 2, "too_close_to_tell": 1}, "on_each_pair's_order": {"agree": 9, "disagree": 0, "too_close_to_tell": 1}}, "PW6B95-D3(BJ) against ωB97M-V": {"on_each_member's_sign": {"agree": 4, "disagree": 0, "too_close_to_tell": 1}, "on_each_pair's_order": {"agree": 9, "disagree": 0, "too_close_to_tell": 1}, "mean_difference": 16.6, "mean_absolute_difference_as_percent_of_the_mean_size": 43.9, "mean_absolute_difference_in_changes_between_members_as_percent_of_their_mean_size": 15.1}, "PBE0-D3(BJ) against ωB97M-V": {"on_each_member's_sign": {"agree": 4, "disagree": 0, "too_close_to_tell": 1}, "on_each_pair's_order": {"agree": 9, "disagree": 0, "too_close_to_tell": 1}, "mean_difference": 22.8, "mean_absolute_difference_as_percent_of_the_mean_size": 60.2, "mean_absolute_difference_in_changes_between_members_as_percent_of_their_mean_size": 15.9}, "r²SCAN-D4 against ωB97M-V": {"on_each_member's_sign": {"agree": 2, "disagree": 2, "too_close_to_tell": 1}, "on_each_pair's_order": {"agree": 9, "disagree": 0, "too_close_to_tell": 1}, "mean_difference": 43.3, "mean_absolute_difference_as_percent_of_the_mean_size": 114.4, "mean_absolute_difference_in_changes_between_members_as_percent_of_their_mean_size": 19.6}}}, {"quantity": "the enthalpy of the fastest path's highest saddle over the free reactants at 298 K, in kJ/mol", "methods_and_checks": ["Single points in def2-TZVPD in PySCF, on ωB97X-D3(BJ) structures (or in a few cases ωB97X-V's) that the learned potential OrbMol-v2 proposed, with harmonic thermal terms. Each is one reaction of free molecules in the gas, which was listed by rule, and the pair may react faster in another way. Against measurements on small molecules, ωB97M-V missed three of our five marks. Its reaction enthalpies are off by 7 kJ/mol on average (8%) in 27 cases with no transition metal, which passed, and by 20 (24%) in 14 with one, which missed. Its 16 rates of abstraction are off threefold on average, which passed. Its 12 other rates are off twentyfold, and their changes between like cases by 106%, which missed. The worst are its only two of transition metals: Ti(NMe2)4 with NH3 is ten million times too slow, for no known reason, and Fe(CO)4 with H2, which changes spin, 20,000 times too fast. Its 20 activation energies are off by 7 kJ/mol (42%), which missed. In that order CCSD(T), which lacks that Ti case, is off by 6%, 16%, elevenfold, eightfold and 21%. Four more cases have no calculated rate. Nearly all the rates are of silanes and germanes, and none is of Mo, W, Ru, Rh or Ir, nor of an exchange between centres, a silylation, an addition to an oxo or a transfer of O."], "members": [{"member": "MoO2Br2 + CH3 → MoO2Br + CH3Br", "ωB97M-V": 44.9, "PW6B95-D3(BJ)": 28.4, "PBE0-D3(BJ)": 27.7, "r²SCAN-D4": 29.0}, {"member": "MoO2Br2 + SiCl3 → MoO2Br + SiBrCl3", "note": "Its own record has doubts.", "ωB97M-V": -15.3, "PW6B95-D3(BJ)": -16.9, "PBE0-D3(BJ)": -15.3, "r²SCAN-D4": -2.9}], "agreement": {"margin": 4.0, "all methods": {"on_each_member's_sign": {"agree": 1, "disagree": 0, "too_close_to_tell": 1}, "on_each_pair's_order": {"agree": 1, "disagree": 0}}, "PW6B95-D3(BJ) against ωB97M-V": {"on_each_member's_sign": {"agree": 2, "disagree": 0}, "on_each_pair's_order": {"agree": 1, "disagree": 0}, "mean_difference": -9.05, "mean_absolute_difference_as_percent_of_the_mean_size": 30.1, "mean_absolute_difference_in_changes_between_members_as_percent_of_their_mean_size": 24.8}, "PBE0-D3(BJ) against ωB97M-V": {"on_each_member's_sign": {"agree": 2, "disagree": 0}, "on_each_pair's_order": {"agree": 1, "disagree": 0}, "mean_difference": -8.6, "mean_absolute_difference_as_percent_of_the_mean_size": 28.6, "mean_absolute_difference_in_changes_between_members_as_percent_of_their_mean_size": 28.6}, "r²SCAN-D4 against ωB97M-V": {"on_each_member's_sign": {"agree": 1, "disagree": 0, "too_close_to_tell": 1}, "on_each_pair's_order": {"agree": 1, "disagree": 0}, "mean_difference": -1.75, "mean_absolute_difference_as_percent_of_the_mean_size": 47.0, "mean_absolute_difference_in_changes_between_members_as_percent_of_their_mean_size": 47.0}}}]}